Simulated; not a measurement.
{"subject": "Diffusion of the Ni vacancy along the Σ3 (111)[1-10] symmetric tilt boundary of NiAl (CsCl type)", "series": ["Vacancies, alone or with a guest, diffusing along the Σ3 (111)[1-10] symmetric tilt boundary of NiAl (CsCl type), in which the moving element changes", "Diffusion of the Ni vacancy along grain boundaries of NiAl (CsCl type), in which the boundary changes"], "method": "Plane-wave PAW r²SCAN, at a cutoff of 480 eV, with no spin–orbit coupling, zero-point energy, tunnelling or entropy. The periodic cell has 128 sites and one defect, 8.1 Å from its images. Its size is fixed, as are the atoms at its second boundary, 13.6 Å away. The perfect crystal's cell has 128 sites, and meshes that are about as dense. A learned potential proposed the defect's forms and the hops between them, some of several atoms at once, within about 4.5 Å of the boundary. An optimiser of ours then relaxed on r²SCAN's forces the forms that might be lowest, and the forms and saddles of the lowest routes, aiming at 0.03 eV/Å, on 6 k-points and with a Gaussian smearing of 0.25 eV. Those runs had no spin. Hops in which atoms pass from site to site in a ring round the cell, or that take an antisite about half its width from the rest of the defect, were left out. Each relaxed hop was traced from end to end, in steps that move no atom by more than about 1 Å, so a short one may have no points but its ends and its top. No frequencies were calculated. Each energy is a single point on 35 k-points, with a search for lower electronic states, extrapolated from a smearing of 0.15 eV. There the program solves a few k-points and interpolates to the rest, and the search's trials take a coarser mesh. The other methods are such single points on r²SCAN's deciding structures, on 35 k-points, scaled to their own volume of NiAl: PBEsol (360 eV, lengths × 0.9993) and RPBE (360 eV, lengths × 1.0186). Lengths, charges and moments are r²SCAN's. A route is a chain of hops that carries the defect on without end, at least partly along the named direction, and its migration barrier is its highest point over that defect's lowest form. Either element could hop into the vacancy, making antisites near it (up to three in the search's starts), so the defect is any such group that lacks one Ni atom, and it travels whole. Routes that need a second vacancy are left out. The clean boundary has the crystal's composition, and a strongly bound defect may mean that a real one doesn't. Each migration barrier counts from the lowest state in its own cell, so where the boundary binds the mover it can have a higher one than the crystal and still carry more.", "known_errors": "In random cases without a gap, a second search, twice as hard and on another potential, changed the easiest direction's value by 0.03 eV on average (2% of the mean value), and by over 0.1 eV in 4 of 32, and the other direction's by 0.02 eV on average (1% of the mean value), and by over 0.1 eV in 3 of 32. In tests, mostly of metals' grain boundaries, a new search in a cell of about twice the area changed the easiest direction's value by 0.15 eV on average (8% of the mean value), and by over 0.1 eV in 7 of 12, and the other direction's by 0.13 eV on average (6% of the mean value), and by over 0.1 eV in 3 of 11. One ordered boundary or interface at 0 K isn't a real one, which is more disordered and has many routes. ", "lab_check": "Too few measurements could be compared to pass or fail our migration barriers in conducting compounds. The mean error of r²SCAN was 1.56 eV for 3 loosely measured activation energies of guests in films of TiN (205% of their size, with all of ours too high). Such measurements disagree widely, and a film may have open gaps between its grains.", "clean_boundary": {"method": "r²SCAN", "crystal": "CsCl type", "sigma": 3, "disorientation_deg": 60.0, "energy_J_m2": 0.834, "excess_volume_A": 0.34, "roomiest_hole_radius_A": 1.94, "roomiest_hole_radius_in_the_bulk_A": 1.6, "repeat_in_coincidence_cells": 1, "found_by": "A search of 665 trials on interatomic potentials, ranked by the learned PET-MAD, varied the grains' slide, the boundary's number of atoms and its repeat, at the crystal's composition. r²SCAN relaxed the lowest candidates, and this is the lowest of those that ended soundly, or the simplest that ties with it."}, "in_the_perfect_crystal": [{"defect": "the Ni vacancy", "searched": {"PET-MAD": {"starts": 131, "forms": 58, "paths": 58}, "r²SCAN": {"forms": 8, "paths": 1, "further_tops_looked_at": 1}}, "forms": [{"form": "A", "emptiest_Ni_site_before_it_was_emptied": {"neighbours_A": {"Al": [2.48, 2.48, 2.48, 2.48, 2.48, 2.48, 2.48, 2.48], "Ni": [2.86, 2.86, 2.86, 2.86, 2.86, 2.86]}, "next_atom_beyond_those_A": 4.05, "Voronoi_volume_A3": 11.7}, "nearest_atom_to_that_site_now_A": 2.42, "over_the_lowest_form_eV": {"r²SCAN": 0.0}}, {"form": "B", "antisites": ["Al on Ni, 5.0 Å from the empty site", "Ni on Al, 2.5 Å from the empty site"], "element_of_the_empty_site": "Ni", "emptiest_Ni_site_before_it_was_emptied": {"neighbours_A": {"Al": [2.48, 2.48, 2.48, 2.48, 2.48, 2.48, 2.48, 2.48], "Ni": [2.86, 2.86, 2.86, 2.86, 2.86, 2.86]}, "next_atom_beyond_those_A": 4.05, "Voronoi_volume_A3": 11.7}, "nearest_atom_to_that_site_now_A": 2.22, "over_the_lowest_form_eV": {"r²SCAN": 2.16}}, {"form": "C", "antisites": ["Al on Ni, 4.0 Å from the empty site", "Ni on Al, 2.5 Å from the empty site"], "element_of_the_empty_site": "Ni", "emptiest_Ni_site_before_it_was_emptied": {"neighbours_A": {"Al": [2.48, 2.48, 2.48, 2.48, 2.48, 2.48, 2.48, 2.48], "Ni": [2.86, 2.86, 2.86, 2.86, 2.86, 2.86]}, "next_atom_beyond_those_A": 4.05, "Voronoi_volume_A3": 11.7}, "nearest_atom_to_that_site_now_A": 2.24, "over_the_lowest_form_eV": {"r²SCAN": 2.18}}, {"form": "D", "antisites": ["Al on Ni, 5.0 Å from the empty site", "Ni on Al, 4.7 Å from the empty site"], "element_of_the_empty_site": "Ni", "emptiest_Ni_site_before_it_was_emptied": {"neighbours_A": {"Al": [2.48, 2.48, 2.48, 2.48, 2.48, 2.48, 2.48, 2.48], "Ni": [2.86, 2.86, 2.86, 2.86, 2.86, 2.86]}, "next_atom_beyond_those_A": 4.05, "Voronoi_volume_A3": 11.7}, "nearest_atom_to_that_site_now_A": 2.21, "over_the_lowest_form_eV": {"r²SCAN": 2.27}}, {"form": "E", "antisites": ["Al on Ni, 4.0 Å from the empty site", "Ni on Al, 4.7 Å from the empty site"], "element_of_the_empty_site": "Ni", "emptiest_Ni_site_before_it_was_emptied": {"neighbours_A": {"Al": [2.48, 2.48, 2.48, 2.48, 2.48, 2.48, 2.48, 2.48], "Ni": [2.86, 2.86, 2.86, 2.86, 2.86, 2.86]}, "next_atom_beyond_those_A": 4.05, "Voronoi_volume_A3": 11.7}, "nearest_atom_to_that_site_now_A": 2.35, "over_the_lowest_form_eV": {"r²SCAN": 2.28}}, {"form": "F", "antisites": ["Al on Ni, 2.9 Å from the empty site", "Ni on Al, 2.5 Å from the empty site"], "element_of_the_empty_site": "Ni", "emptiest_Ni_site_before_it_was_emptied": {"neighbours_A": {"Al": [2.48, 2.48, 2.48, 2.48, 2.48, 2.48, 2.48, 2.48], "Ni": [2.86, 2.86, 2.86, 2.86, 2.86, 2.86]}, "next_atom_beyond_those_A": 4.05, "Voronoi_volume_A3": 11.7}, "nearest_atom_to_that_site_now_A": 2.31, "over_the_lowest_form_eV": {"r²SCAN": 2.4}}, {"form": "G", "antisites": ["Al on Ni, 2.9 Å from the empty site", "Ni on Al, 4.7 Å from the empty site"], "element_of_the_empty_site": "Ni", "emptiest_Ni_site_before_it_was_emptied": {"neighbours_A": {"Al": [2.48, 2.48, 2.48, 2.48, 2.48, 2.48, 2.48, 2.48], "Ni": [2.86, 2.86, 2.86, 2.86, 2.86, 2.86]}, "next_atom_beyond_those_A": 4.05, "Voronoi_volume_A3": 11.7}, "nearest_atom_to_that_site_now_A": 2.43, "over_the_lowest_form_eV": {"r²SCAN": 2.49}}, {"form": "H", "antisites": ["Al on Ni, 5.0 Å from the empty site", "Ni on Al, 2.5 Å from the empty site"], "element_of_the_empty_site": "Ni", "emptiest_Ni_site_before_it_was_emptied": {"neighbours_A": {"Al": [2.48, 2.48, 2.48, 2.48, 2.48, 2.48, 2.48, 2.48], "Ni": [2.86, 2.86, 2.86, 2.86, 2.86, 2.86]}, "next_atom_beyond_those_A": 4.05, "Voronoi_volume_A3": 11.7}, "nearest_atom_to_that_site_now_A": 2.07, "over_the_lowest_form_eV": {"r²SCAN": 2.59}}], "main_hops": [{"hop": 1, "between_forms": ["A", "A"], "atoms_that_move_A": [["Ni", 2.95]], "Ni_at_the_top": {"neighbours_A": {"Al": [2.23, 2.25, 2.25, 2.27]}, "next_atom_beyond_those_A": 3.16, "Voronoi_volume_A3": 15.3}, "top_over_its_two_ends_eV": {"r²SCAN": [2.79, 2.79]}, "top_over_the_lowest_form_eV": {"r²SCAN": 2.79}}], "lowest_route_in_any_direction": {"hops_in_a_repeat": 1, "repeat_A": 2.86, "highest_hop": 1, "migration_barrier_eV": {"r²SCAN": 2.79, "PBEsol": 2.64, "RPBE": 2.38}}}], "at_the_boundary": [{"defect": "the Ni vacancy", "searched": {"PET-MAD": {"starts": 704, "forms": 253, "paths": 137}, "r²SCAN": {"forms": 9, "paths": 3}}, "forms": [{"form": "A", "emptiest_Ni_site_before_it_was_emptied": {"height_A": 4.29, "neighbours_A": {"Al": [2.46, 2.46, 2.46, 2.48, 2.48, 2.48, 2.49, 2.53], "Ni": [2.88, 2.88, 2.88, 2.9, 2.9, 2.9]}, "next_atom_beyond_those_A": 3.89, "Voronoi_volume_A3": 11.8}, "nearest_atom_to_that_site_now_A": 2.39, "over_the_lowest_form_eV": {"r²SCAN": 0.0}}, {"form": "B", "emptiest_Ni_site_before_it_was_emptied": {"height_A": 1.18, "neighbours_A": {"Al": [2.34, 2.41, 2.41, 2.41, 2.62, 2.62, 2.62], "Ni": [2.36, 2.72, 2.72, 2.72]}, "next_atom_beyond_those_A": 3.76, "Voronoi_volume_A3": 11.8}, "nearest_atom_to_that_site_now_A": 2.1, "over_the_lowest_form_eV": {"r²SCAN": 0.38}}, {"form": "C", "emptiest_Ni_site_before_it_was_emptied": {"height_A": 2.58, "neighbours_A": {"Al": [2.48, 2.48, 2.48, 2.52, 2.52, 2.52, 2.53, 2.58], "Ni": [2.72, 2.72, 2.72, 2.9, 2.9, 2.9]}, "next_atom_beyond_those_A": 4.05, "Voronoi_volume_A3": 11.9}, "nearest_atom_to_that_site_now_A": 2.4, "over_the_lowest_form_eV": {"r²SCAN": 0.56}}, {"form": "D", "emptiest_Ni_site_before_it_was_emptied": {"height_A": 4.29, "neighbours_A": {"Al": [2.46, 2.46, 2.46, 2.48, 2.48, 2.48, 2.49, 2.53], "Ni": [2.88, 2.88, 2.88, 2.9, 2.9, 2.9]}, "next_atom_beyond_those_A": 3.89, "Voronoi_volume_A3": 11.8}, "nearest_atom_to_that_site_now_A": 2.34, "host_atoms_well_off_their_sites": 1, "over_the_lowest_form_eV": {"r²SCAN": 0.63}}, {"form": "E", "emptiest_Ni_site_before_it_was_emptied": {"height_A": 2.58, "neighbours_A": {"Al": [2.48, 2.48, 2.48, 2.52, 2.52, 2.52, 2.53, 2.58], "Ni": [2.72, 2.72, 2.72, 2.9, 2.9, 2.9]}, "next_atom_beyond_those_A": 4.05, "Voronoi_volume_A3": 11.9}, "nearest_atom_to_that_site_now_A": 2.37, "host_atoms_well_off_their_sites": 1, "over_the_lowest_form_eV": {"r²SCAN": 1.14}}, {"form": "F", "emptiest_Ni_site_before_it_was_emptied": {"height_A": 1.18, "neighbours_A": {"Al": [2.34, 2.41, 2.41, 2.41, 2.62, 2.62, 2.62], "Ni": [2.36, 2.72, 2.72, 2.72]}, "next_atom_beyond_those_A": 3.76, "Voronoi_volume_A3": 11.8}, "nearest_atom_to_that_site_now_A": 2.2, "host_atoms_well_off_their_sites": 1, "over_the_lowest_form_eV": {"r²SCAN": 1.3}}, {"form": "G", "antisites": ["Al on Ni, 3.9 Å from the empty site", "Ni on Al, 2.5 Å from the empty site"], "element_of_the_empty_site": "Ni", "emptiest_Ni_site_before_it_was_emptied": {"height_A": 4.29, "neighbours_A": {"Al": [2.46, 2.46, 2.46, 2.48, 2.48, 2.48, 2.49, 2.53], "Ni": [2.88, 2.88, 2.88, 2.9, 2.9, 2.9]}, "next_atom_beyond_those_A": 3.89, "Voronoi_volume_A3": 11.8}, "nearest_atom_to_that_site_now_A": 1.96, "over_the_lowest_form_eV": {"r²SCAN": 1.4}}, {"form": "H", "emptiest_Ni_site_before_it_was_emptied": {"height_A": 2.58, "neighbours_A": {"Al": [2.48, 2.48, 2.48, 2.52, 2.52, 2.52, 2.53, 2.58], "Ni": [2.72, 2.72, 2.72, 2.9, 2.9, 2.9]}, "next_atom_beyond_those_A": 4.05, "Voronoi_volume_A3": 11.9}, "nearest_atom_to_that_site_now_A": 2.25, "host_atoms_well_off_their_sites": 1, "over_the_lowest_form_eV": {"r²SCAN": 1.42}}, {"form": "I", "antisites": ["Al on Ni, 3.9 Å from the empty site"], "atoms_between_sites": ["Ni"], "element_of_the_empty_site": "Ni", "emptiest_Ni_site_before_it_was_emptied": {"height_A": 4.29, "neighbours_A": {"Al": [2.46, 2.46, 2.46, 2.48, 2.48, 2.48, 2.49, 2.53], "Ni": [2.88, 2.88, 2.88, 2.9, 2.9, 2.9]}, "next_atom_beyond_those_A": 3.89, "Voronoi_volume_A3": 11.8}, "nearest_atom_to_that_site_now_A": 2.34, "host_atoms_well_off_their_sites": 1, "over_the_lowest_form_eV": {"r²SCAN": 2.0}}], "main_hops": [{"hop": 1, "between_forms": ["F", "A"], "atoms_that_move_A": [["Ni", 2.57]], "Ni_at_the_top": {"height_A": 0.68, "neighbours_A": {"Al": [2.22, 2.36, 2.36, 2.46], "Ni": [2.39]}, "next_atom_beyond_those_A": 2.78, "Voronoi_volume_A3": 13.3}, "top_over_its_two_ends_eV": {"r²SCAN": [0.37, 1.67]}, "top_over_the_lowest_form_eV": {"r²SCAN": 1.67}}, {"hop": 2, "between_forms": ["B", "I"], "atoms_that_move_A": [["Ni", 3.71], ["Al", 2.08]], "Ni_at_the_top": {"height_A": 1.01, "neighbours_A": {"Al": [2.29, 2.53, 2.65, 2.65, 2.69], "Ni": [2.37, 2.37, 2.72, 2.8, 2.81]}, "next_atom_beyond_those_A": 3.19, "Voronoi_volume_A3": 13.3}, "top_over_its_two_ends_eV": {"r²SCAN": [1.69, 0.07]}, "top_over_the_lowest_form_eV": {"r²SCAN": 2.07}}, {"hop": 3, "between_forms": ["F", "I"], "atoms_that_move_A": [["Al", 2.44]], "Al_at_the_top": {"height_A": 1.58, "neighbours_A": {"Ni": [2.16, 2.38, 2.38, 2.67], "Al": [2.45, 2.71, 2.71]}, "next_atom_beyond_those_A": 3.03, "Voronoi_volume_A3": 14.4}, "top_over_its_two_ends_eV": {"r²SCAN": [0.95, 0.25]}, "top_over_the_lowest_form_eV": {"r²SCAN": 2.25}}], "lowest_route_along_[1-10]": {"hops_in_a_repeat": 6, "repeat_A": {"[1-10]": 2.03, "[11-2]": 3.51}, "highest_hop": 3, "migration_barrier_eV": {"r²SCAN": 2.25, "PBEsol": 2.2, "RPBE": 1.97}}, "lowest_route_along_[11-2]": {"hops_in_a_repeat": 6, "repeat_A": {"[1-10]": 2.03, "[11-2]": 3.51}, "highest_hop": 3, "migration_barrier_eV": {"r²SCAN": 2.25, "PBEsol": 2.2, "RPBE": 1.97}}}], "result": {"in the perfect crystal": {"migration_barrier_eV": {"r²SCAN": 2.79, "PBEsol": 2.64, "RPBE": 2.38}}, "along [1-10]": {"migration_barrier_eV": {"r²SCAN": 2.25, "PBEsol": 2.2, "RPBE": 1.97}}, "along [11-2]": {"migration_barrier_eV": {"r²SCAN": 2.25, "PBEsol": 2.2, "RPBE": 1.97}}, "segregation_energy_eV_negative_if_bound": {"r²SCAN": -0.2, "PBEsol": -0.19, "RPBE": -0.19}, "easiest_top_over_the_lowest_state_in_the_perfect_crystal_eV": {"r²SCAN": 2.05, "PBEsol": 2.01, "RPBE": 1.78}, "easiest_direction_less_the_perfect_crystal_eV": {"r²SCAN": -0.54, "PBEsol": -0.44, "RPBE": -0.41}, "agreement": "The methods agree on the sign. In r²SCAN, PBEsol and RPBE the migration barrier is lower along the boundary. They span 0.13 eV, or 24% of the largest.", "with_the_segregation_energy_counted": {"about": "That difference plus the segregation energy is the change in the activation energy of the flux that this defect carries, while it's dilute and in equilibrium with the perfect crystal. A strongly bound one soon fills its sites, and then gains less. Another defect may carry more.", "easiest_direction_less_the_perfect_crystal_eV": {"r²SCAN": -0.74, "PBEsol": -0.63, "RPBE": -0.59}, "agreement": "The methods agree on the sign. In r²SCAN, PBEsol and RPBE that flux has a lower activation energy along the boundary. They span 0.15 eV, or 20% of the largest."}, "log10_rates": {"about": "The common logarithm of (kT/h) exp(−E/kT), per second, with that migration barrier as E. The prefactor is assumed, and entropies and correlation are left out, so it may be off by a few powers of ten. It's for a defect that is already there.", "at_100_C": {"easiest direction": {"r²SCAN": -17.5, "PBEsol": -16.8, "RPBE": -13.7, "spread": 3.8}, "perfect crystal": {"r²SCAN": -24.8, "PBEsol": -22.8, "RPBE": -19.3, "spread": 5.5}}, "at_400_C": {"easiest direction": {"r²SCAN": -3.7, "PBEsol": -3.3, "RPBE": -1.6, "spread": 2.1}, "perfect crystal": {"r²SCAN": -7.7, "PBEsol": -6.6, "RPBE": -4.7, "spread": 3.0}}}}, "structures": {"of": "the Ni vacancy, at the boundary, relaxed in r²SCAN", "cell_A": [[8.0999, 0.0, 0.0], [4.05, 7.0148, 0.0], [0.0, 0.0, 27.1272]], "boundary_at_z_A": 13.56, "symbols": "Al Al Al Al Al Al Al Al Al Al Al Al Ni Ni Ni Ni Ni Ni Ni Ni Al Al Al Al Al Al Al Al Al Al Al Al Al Al Al Al Al Al Al Al Al Al Al Al Al Al Al Al Al Al Al Al Al Al Al Al Al Al Al Al Al Al Al Al Al Al Al Al Al Al Al Al Ni Ni Ni Ni Ni Ni Ni Ni Ni Ni Ni Ni Ni Ni Ni Ni Ni Ni Ni Ni Ni Ni Ni Ni Ni Ni Ni Ni Ni Ni Ni Ni Ni Ni Ni Ni Ni Ni Ni Ni Ni Ni Ni Ni Ni Ni Ni Ni Ni Ni Ni Ni Ni Ni Ni", "lowest_form_A": [[1.01, 0.58, 0.0], [3.04, 1.75, 1.76], [3.04, 1.75, 25.37], [3.04, 4.09, 0.0], [5.06, 5.26, 1.76], [5.06, 5.26, 25.37], [5.06, 0.58, 0.0], [7.09, 1.75, 1.76], [7.09, 1.75, 25.37], [7.09, 4.09, 0.0], [9.11, 5.26, 1.76], [9.11, 5.26, 25.37], [5.06, 2.92, 1.18], [5.06, 2.92, 25.95], [7.09, 6.43, 1.18], [7.09, 6.43, 25.95], [9.11, 2.92, 1.18], [9.11, 2.92, 25.95], [11.14, 6.43, 1.18], [11.14, 6.43, 25.95], [5.07, 2.92, 3.53], [1.01, 0.58, 5.11], [3.04, 1.76, 6.84], [5.04, 2.91, 8.46], [1.07, 0.62, 10.01], [3.04, 1.76, 11.71], [5.07, 2.92, 13.55], [3.05, 1.76, 15.3], [1.02, 0.59, 17.07], [5.07, 2.92, 18.67], [3.04, 1.76, 20.34], [1.02, 0.59, 22.01], [5.06, 2.92, 23.6], [7.09, 6.43, 3.53], [3.04, 4.1, 5.11], [5.08, 5.26, 6.78], [7.09, 6.47, 8.46], [3.04, 4.04, 10.01], [5.06, 5.27, 11.81], [7.09, 6.44, 13.55], [5.07, 5.26, 15.32], [3.04, 4.1, 17.07], [7.09, 6.43, 18.67], [5.07, 5.26, 20.34], [3.04, 4.09, 22.01], [7.09, 6.43, 23.6], [9.11, 2.92, 3.53], [5.07, 0.58, 5.11], [7.09, 1.77, 6.78], [9.15, 2.91, 8.46], [5.02, 0.61, 10.01], [7.1, 1.75, 11.81], [9.12, 2.92, 13.55], [7.1, 1.76, 15.32], [5.07, 0.59, 17.07], [9.12, 2.92, 18.67], [7.09, 1.76, 20.34], [5.07, 0.59, 22.01], [9.12, 2.92, 23.6], [11.14, 6.43, 3.53], [7.09, 4.09, 5.12], [9.11, 5.26, 6.78], [11.14, 6.43, 8.46], [7.09, 4.1, 10.04], [9.13, 5.27, 11.81], [11.14, 6.43, 13.54], [9.12, 5.26, 15.32], [7.09, 4.1, 17.08], [11.14, 6.43, 18.67], [9.12, 5.26, 20.34], [7.09, 4.09, 22.01], [11.14, 6.43, 23.6], [1.01, 0.58, 2.58], [3.04, 1.76, 4.31], [5.05, 2.92, 5.99], [0.99, 0.57, 7.57], [5.1, 2.94, 10.98], [1.04, 0.6, 12.35], [1.01, 0.59, 14.72], [5.07, 2.92, 16.14], [3.04, 1.76, 17.84], [1.02, 0.59, 19.53], [5.07, 2.92, 21.15], [3.04, 1.76, 22.83], [1.01, 0.58, 24.54], [3.04, 4.09, 2.58], [5.07, 5.26, 4.29], [7.09, 6.45, 5.99], [3.04, 4.12, 7.57], [5.07, 5.26, 9.28], [7.1, 6.4, 10.98], [3.05, 4.07, 12.35], [3.05, 4.1, 14.72], [7.1, 6.44, 16.14], [5.07, 5.26, 17.85], [3.04, 4.09, 19.53], [7.09, 6.43, 21.15], [5.07, 5.26, 22.83], [3.04, 4.09, 24.54], [5.06, 0.58, 2.58], [7.09, 1.76, 4.29], [9.13, 2.92, 5.99], [5.09, 0.57, 7.57], [7.09, 1.76, 9.28], [9.09, 2.94, 10.98], [5.05, 0.6, 12.35], [5.08, 0.59, 14.72], [9.12, 2.93, 16.14], [7.09, 1.76, 17.85], [5.07, 0.59, 19.53], [9.12, 2.92, 21.15], [7.09, 1.76, 22.83], [5.06, 0.58, 24.54], [7.09, 4.09, 2.58], [9.12, 5.26, 4.29], [11.14, 6.43, 6.0], [7.09, 4.09, 7.6], [9.12, 5.26, 9.28], [11.14, 6.43, 10.96], [7.1, 4.1, 12.38], [7.1, 4.1, 14.75], [11.14, 6.44, 16.13], [9.12, 5.26, 17.85], [7.09, 4.09, 19.54], [11.14, 6.43, 21.15], [9.12, 5.26, 22.83], [7.09, 4.09, 24.54]], "top_of_the_easiest_route_A": [[1.01, 0.58, 0.0], [3.04, 1.75, 1.76], [3.04, 1.75, 25.37], [3.04, 4.09, 0.0], [5.06, 5.26, 1.76], [5.06, 5.26, 25.37], [5.06, 0.58, 0.0], [7.09, 1.75, 1.76], [7.09, 1.75, 25.37], [7.09, 4.09, 0.0], [9.11, 5.26, 1.76], [9.11, 5.26, 25.37], [5.06, 2.92, 1.18], [5.06, 2.92, 25.95], [7.09, 6.43, 1.18], [7.09, 6.43, 25.95], [9.11, 2.92, 1.18], [9.11, 2.92, 25.95], [11.14, 6.43, 1.18], [11.14, 6.43, 25.95], [5.08, 2.92, 3.52], [1.04, 0.57, 5.1], [3.07, 1.74, 6.83], [5.08, 2.88, 8.42], [1.16, 0.63, 10.01], [4.03, 1.19, 11.98], [5.01, 3.13, 13.6], [2.99, 1.79, 15.66], [0.94, 0.62, 17.1], [5.03, 2.95, 18.7], [3.0, 1.78, 20.4], [0.98, 0.6, 22.02], [5.05, 2.93, 23.61], [7.1, 6.42, 3.52], [3.06, 4.08, 5.1], [5.11, 5.24, 6.75], [7.15, 6.44, 8.42], [3.08, 3.96, 10.01], [5.04, 5.29, 11.73], [6.89, 6.39, 13.6], [4.96, 5.33, 15.41], [2.98, 4.15, 17.1], [7.05, 6.46, 18.7], [5.02, 5.29, 20.38], [3.01, 4.11, 22.02], [7.07, 6.44, 23.61], [9.13, 2.92, 3.52], [5.09, 0.57, 5.08], [7.13, 1.75, 6.76], [9.19, 2.89, 8.45], [5.12, 0.56, 9.88], [7.01, 1.72, 11.81], [8.83, 3.09, 13.57], [6.97, 1.79, 15.28], [5.01, 0.62, 17.02], [9.06, 2.96, 18.68], [7.05, 1.78, 20.34], [5.04, 0.6, 22.02], [9.1, 2.93, 23.6], [11.16, 6.42, 3.52], [7.12, 4.08, 5.11], [9.14, 5.23, 6.76], [11.2, 6.4, 8.44], [7.16, 4.06, 10.0], [9.11, 5.36, 11.81], [11.18, 6.42, 13.53], [9.03, 5.36, 15.28], [7.03, 4.13, 17.12], [11.09, 6.47, 18.67], [9.08, 5.29, 20.34], [7.06, 4.11, 22.03], [11.12, 6.44, 23.6], [1.02, 0.58, 2.58], [3.06, 1.74, 4.3], [5.08, 2.9, 5.96], [1.04, 0.55, 7.57], [5.16, 2.98, 10.89], [1.01, 0.63, 12.32], [0.95, 0.67, 14.75], [5.03, 2.99, 16.19], [3.0, 1.78, 18.0], [0.97, 0.61, 19.55], [5.04, 2.95, 21.17], [3.02, 1.77, 22.86], [1.0, 0.59, 24.54], [3.04, 4.09, 2.58], [5.08, 5.25, 4.28], [7.12, 6.43, 5.97], [3.08, 4.1, 7.57], [5.12, 5.24, 9.23], [7.1, 6.34, 10.89], [3.01, 4.09, 12.32], [2.94, 4.12, 14.75], [7.02, 6.44, 16.19], [5.03, 5.29, 17.93], [3.0, 4.12, 19.55], [7.06, 6.44, 21.17], [5.04, 5.28, 22.85], [3.03, 4.1, 24.55], [5.07, 0.58, 2.58], [7.11, 1.75, 4.27], [9.16, 2.9, 5.98], [5.13, 0.55, 7.5], [7.17, 1.72, 9.28], [9.08, 2.95, 11.01], [2.7, 1.97, 13.49], [4.9, 0.69, 14.46], [9.0, 3.0, 16.14], [7.02, 1.78, 17.83], [5.03, 0.61, 19.54], [9.07, 2.96, 21.15], [7.06, 1.77, 22.84], [5.06, 0.59, 24.55], [7.09, 4.09, 2.57], [9.14, 5.25, 4.27], [11.17, 6.42, 5.99], [7.12, 4.08, 7.58], [9.19, 5.22, 9.28], [11.18, 6.42, 10.92], [7.04, 4.13, 12.36], [6.97, 4.17, 14.79], [11.05, 6.5, 16.08], [9.06, 5.31, 17.83], [7.04, 4.12, 19.57], [11.1, 6.46, 21.14], [9.09, 5.28, 22.84], [7.08, 4.1, 24.56]]}, "run_times": ["search for forms and paths on the learned potential PET-MAD (127 atoms): 3,246 s on 16 vCPUs (AMD EPYC).", "r²SCAN relaxations of forms, paths and saddles in the DFT code, 15 runs (127 atoms): 187 to 3,592 s each on 8 vCPUs (AMD EPYC, Intel Xeon).", "search for forms and paths on the learned potential PET-MAD, 6 runs (127 atoms): 3 to 882 s each on 8 vCPUs (AMD EPYC, Intel Xeon).", "r²SCAN single point, with a search for lower electronic states, in the DFT code, 12 runs (127 atoms): 35 to 67 s each on one H100.", "PBEsol stresses of the perfect crystal, for its lattice, in the DFT code (2 atoms): 5 s on 16 vCPUs (AMD EPYC).", "PBEsol single point, with a search for lower electronic states, in the DFT code, 2 runs (127 atoms): 190 to 278 s each on 16 vCPUs (Intel Xeon).", "RPBE stresses of the perfect crystal, for its lattice, in the DFT code (2 atoms): 7 s on 16 vCPUs (AMD EPYC).", "RPBE single point, with a search for lower electronic states, in the DFT code, 2 runs (127 atoms): 249 to 576 s each on 16 vCPUs (Intel Xeon).", "r²SCAN single point, with a search for lower electronic states, in the DFT code, 11 runs (127 to 128 atoms): 30 to 71 s each on one H200.", "PBEsol single point, with a search for lower electronic states, in the DFT code, 4 runs (127 to 128 atoms): 18 to 24 s each on one H200.", "RPBE single point, with a search for lower electronic states, in the DFT code, 3 runs (127 to 128 atoms): 18 to 21 s each on one H200.", "RPBE single point, with a search for lower electronic states, in the DFT code (128 atoms): 18 s on one H100."]}